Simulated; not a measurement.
{"subject": "Diffusion of Ru along the Σ5 (210)[001] symmetric tilt boundary of Cu (fcc)", "series": ["Solutes and the host's own atoms diffusing along the Σ5 (210)[001] symmetric tilt boundary of Cu (fcc), in which the moving element changes", "Diffusion of Ru along grain boundaries of Cu (fcc), in which the boundary changes", "Diffusion of Ru along the Σ5 (210)[001] symmetric tilt boundary of metals, in which the host changes"], "method": "Plane-wave PAW r²SCAN, at a cutoff of 450 eV, with no spin–orbit coupling, zero-point energy, tunnelling or entropy. The periodic cell has 180 sites and one defect, 8.8 Å from its images. Its size is fixed, as are the atoms at its second boundary, 12.3 Å away. The perfect crystal's cell has 108 sites, and meshes that are about as dense. A learned potential proposed the defect's forms and the hops between them, some of several atoms at once, within about 4.5 Å of the boundary. An optimiser of ours then relaxed on r²SCAN's forces the forms that might be lowest, and the forms and saddles of the lowest routes, aiming at 0.03 eV/Å, on 4 k-points and with a Gaussian smearing of 0.25 eV. It passed by those of the host's hops that the potential, corrected by the case's DFT results, put about 0.3 eV or more under their route's top. Hops in which atoms pass from site to site in a ring round the cell were left out. Each relaxed hop was traced from end to end, in steps that move no atom by more than about 1 Å, so a short one may have no points but its ends and its top. No frequencies were calculated. Each energy is a single point on 27 k-points, with a search for lower electronic states, extrapolated from a smearing of 0.15 eV. There the program solves a few k-points and interpolates to the rest, and the search's trials take a coarser mesh. The other methods are such single points on r²SCAN's deciding structures, on 27 k-points, scaled to their own volume of Cu: PBEsol (360 eV, lengths × 0.9964) and RPBE (360 eV, lengths × 1.0269). Lengths, charges and moments are r²SCAN's. A route is a chain of hops that carries Ru on without end, at least partly along the named direction, and its migration barrier is its highest point over that defect's lowest form. A guest and its vacancy or extra atom travel together, within about half the cell's width, so routes on which they part are left out. Each activation energy counts from the lowest state in its own cell, so where the boundary binds the mover it can have a higher one than the crystal and still carry more. An activation energy adds the cost of forming that defect from the lowest state of Ru in the same cell, with the host's atoms taken from or given to the perfect crystal.", "known_errors": "In random cases without a gap, a second search, twice as hard and on another potential, changed the easiest direction's value by 0.03 eV on average (2% of the mean value), and by over 0.1 eV in 4 of 32, and the other direction's by 0.02 eV on average (1% of the mean value), and by over 0.1 eV in 3 of 32. In tests, mostly of metals' grain boundaries, a new search in a cell of about twice the area changed the easiest direction's value by 0.15 eV on average (8% of the mean value), and by over 0.1 eV in 7 of 12, and the other direction's by 0.13 eV on average (6% of the mean value), and by over 0.1 eV in 3 of 11. One ordered boundary or interface at 0 K isn't a real one, which is more disordered and has many routes.", "lab_check": "This sort missed its lab check, of activation energies in metals. Differences between guests in one metal were off by 0.41 eV, or 148% of their measured size. Differences between metals' self-diffusion were off by 0.50 eV, or 54% of their measured size. Most guests' measurements are of the triple product, which includes segregation, and were compared with the route's top over the guest in the perfect crystal. The median of three of our higher-energy boundaries stood for a polycrystal. Each was taken in its easiest direction, though a real polycrystal needs the harder ones too.", "clean_boundary": {"method": "r²SCAN", "crystal": "fcc", "sigma": 5, "disorientation_deg": 36.87, "energy_J_m2": 0.999, "excess_volume_A": 0.35, "work_of_separation_J_m2": 2.86, "roomiest_hole_radius_A": 2.02, "roomiest_hole_radius_in_the_bulk_A": 1.79, "repeat_in_coincidence_cells": 1, "found_by": "A search of 1,082 trials on interatomic potentials, ranked by the learned PET-MAD, varied the grains' slide, the boundary's number of atoms and its repeat, at the crystal's composition. r²SCAN relaxed the lowest candidates, and this is the lowest of those that ended soundly, or the simplest that ties with it."}, "in_the_perfect_crystal": [{"defect": "Ru on a site", "searched": {"PET-MAD": {"starts": 5, "forms": 1}, "r²SCAN": {"forms": 1}}, "forms": [{"form": "A", "Ru": {"neighbours_A": {"Cu": [2.55, 2.55, 2.55, 2.55, 2.55, 2.56, 2.56, 2.56, 2.56, 2.56, 2.56, 2.56]}, "next_atom_beyond_those_A": 3.58, "Voronoi_volume_A3": 11.8, "from_the_nearest_Cu_site_A": 0.0, "Bader_charge_e": -0.25, "moment_muB": -0.0}, "over_the_lowest_form_eV": {"r²SCAN": 0.0}}], "lowest_form_over_the_lowest_state_of_Ru_here_eV": {"r²SCAN": 0.0, "PBEsol": 0.0, "RPBE": 0.0}}, {"defect": "Ru in place of Cu, with one Cu vacancy", "searched": {"PET-MAD": {"starts": 20, "forms": 6, "paths": 9}, "r²SCAN": {"forms": 6, "paths": 1}}, "forms": [{"form": "A", "Ru": {"neighbours_A": {"Cu": [2.54, 2.55, 2.55, 2.55, 2.55, 2.55, 2.56, 2.56, 2.56, 2.56, 2.56, 2.56]}, "next_atom_beyond_those_A": 3.56, "Voronoi_volume_A3": 11.8, "from_the_nearest_Cu_site_A": 0.02, "Bader_charge_e": -0.25, "moment_muB": -0.0}, "emptiest_Cu_site_before_it_was_emptied": {"neighbours_A": {"Cu": [2.53, 2.53, 2.53, 2.53, 2.53, 2.53, 2.53, 2.53, 2.53, 2.53, 2.53, 2.53]}, "next_atom_beyond_those_A": 3.58, "Voronoi_volume_A3": 11.4}, "nearest_atom_to_that_site_now_A": 2.48, "Ru_to_that_A": 4.36, "over_the_lowest_form_eV": {"r²SCAN": 0.0}}, {"form": "B", "Ru": {"neighbours_A": {"Cu": [2.55, 2.55, 2.55, 2.56, 2.56, 2.56, 2.56, 2.56, 2.56, 2.56, 2.56, 2.56]}, "next_atom_beyond_those_A": 3.57, "Voronoi_volume_A3": 11.8, "from_the_nearest_Cu_site_A": 0.01, "Bader_charge_e": -0.25, "moment_muB": 0.0}, "emptiest_Cu_site_before_it_was_emptied": {"neighbours_A": {"Cu": [2.53, 2.53, 2.53, 2.53, 2.53, 2.53, 2.53, 2.53, 2.53, 2.53, 2.53, 2.53]}, "next_atom_beyond_those_A": 3.58, "Voronoi_volume_A3": 11.4}, "nearest_atom_to_that_site_now_A": 2.49, "Ru_to_that_A": 5.65, "over_the_lowest_form_eV": {"r²SCAN": 0.05}}, {"form": "C", "Ru": {"neighbours_A": {"Cu": [2.55, 2.55, 2.55, 2.55, 2.56, 2.56, 2.56, 2.56, 2.56, 2.56, 2.56, 2.58]}, "next_atom_beyond_those_A": 3.57, "Voronoi_volume_A3": 11.8, "from_the_nearest_Cu_site_A": 0.01, "Bader_charge_e": -0.25, "moment_muB": -0.0}, "emptiest_Cu_site_before_it_was_emptied": {"neighbours_A": {"Cu": [2.53, 2.53, 2.53, 2.53, 2.53, 2.53, 2.53, 2.53, 2.53, 2.53, 2.53, 2.53]}, "next_atom_beyond_those_A": 3.58, "Voronoi_volume_A3": 11.4}, "nearest_atom_to_that_site_now_A": 2.46, "Ru_to_that_A": 5.04, "over_the_lowest_form_eV": {"r²SCAN": 0.1}}, {"form": "D", "Ru": {"neighbours_A": {"Cu": [2.52, 2.52, 2.52, 2.52, 2.55, 2.55, 2.57, 2.57, 2.58, 2.58, 2.58]}, "next_atom_beyond_those_A": 3.49, "Voronoi_volume_A3": 12.7, "from_the_nearest_Cu_site_A": 0.06, "Bader_charge_e": -0.23, "moment_muB": 0.0}, "emptiest_Cu_site_before_it_was_emptied": {"neighbours_A": {"Cu": [2.53, 2.53, 2.53, 2.53, 2.53, 2.53, 2.53, 2.53, 2.53, 2.53, 2.53, 2.53]}, "next_atom_beyond_those_A": 3.58, "Voronoi_volume_A3": 11.4}, "nearest_atom_to_that_site_now_A": 2.46, "Ru_to_that_A": 2.46, "over_the_lowest_form_eV": {"r²SCAN": 0.13}}], "lowest_form_over_the_lowest_state_of_Ru_here_eV": {"r²SCAN": 1.13, "PBEsol": 1.23, "RPBE": 0.98}, "main_hops": [{"hop": 1, "between_forms": ["D", "D"], "atoms_that_move_A": [["Ru", 2.4]], "Ru_at_the_top": {"neighbours_A": {"Cu": [2.41, 2.41, 2.41, 2.41, 2.73, 2.73, 2.73, 2.73]}, "next_atom_beyond_those_A": 3.28, "Voronoi_volume_A3": 14.8, "Bader_charge_e": -0.03, "moment_muB": 1.37}, "top_over_its_two_ends_eV": {"r²SCAN": [1.14, 1.14]}, "top_over_the_lowest_form_eV": {"r²SCAN": 1.26}}], "lowest_route_in_any_direction": {"hops_in_a_repeat": 5, "repeat_A": 2.53, "highest_hop": 1, "migration_barrier_eV": {"r²SCAN": 1.26, "PBEsol": 1.33, "RPBE": 1.22}}}, {"defect": "Ru as an interstitial, or on a site beside an interstitial Cu atom", "not_calculated": "The learned potential put this defect's forms, and any routes that it found, over 1 eV above another's."}], "at_the_boundary": [{"defect": "Ru on a site", "searched": {"PET-MAD": {"starts": 22, "forms": 6}, "r²SCAN": {"forms": 3}}, "forms": [{"form": "A", "Ru": {"height_A": 0.0, "neighbours_A": {"Cu": [2.62, 2.62, 2.62, 2.62, 2.65, 2.65, 2.65, 2.65, 2.66, 2.67, 2.69, 2.69]}, "next_atom_beyond_those_A": 3.51, "Voronoi_volume_A3": 13.6, "from_the_nearest_Cu_site_A": 0.01, "Bader_charge_e": -0.15, "moment_muB": 0.71}, "over_the_lowest_form_eV": {"r²SCAN": 0.0}}, {"form": "B", "Ru": {"height_A": 1.59, "neighbours_A": {"Cu": [2.49, 2.49, 2.52, 2.6, 2.6, 2.6, 2.61, 2.61, 2.66, 2.66, 2.66]}, "next_atom_beyond_those_A": 3.22, "Voronoi_volume_A3": 13.1, "from_the_nearest_Cu_site_A": 0.12, "Bader_charge_e": -0.18, "moment_muB": 0.28}, "over_the_lowest_form_eV": {"r²SCAN": 0.08}}], "lowest_form_over_the_lowest_state_of_Ru_here_eV": {"r²SCAN": 0.0, "PBEsol": 0.0, "RPBE": 0.0}}, {"defect": "Ru in place of Cu, with one Cu vacancy", "searched": {"PET-MAD": {"starts": 219, "forms": 183, "paths": 204}, "r²SCAN": {"forms": 16, "paths": 9, "further_tops_looked_at": 13}}, "forms": [{"form": "A", "Ru": {"height_A": 1.3, "neighbours_A": {"Cu": [2.51, 2.55, 2.58, 2.6, 2.6, 2.63, 2.65, 2.71, 2.86, 2.88, 2.93, 2.94, 3.14, 3.14]}, "next_atom_beyond_those_A": 3.33, "Voronoi_volume_A3": 13.9, "from_the_nearest_Cu_site_A": 0.5, "Bader_charge_e": -0.13, "moment_muB": 0.65}, "emptiest_Cu_site_before_it_was_emptied": {"height_A": 1.13, "neighbours_A": {"Cu": [2.27, 2.4, 2.44, 2.44, 2.45, 2.45, 2.47, 2.62, 2.62, 2.7]}, "next_atom_beyond_those_A": 3.44, "Voronoi_volume_A3": 11.8}, "nearest_atom_to_that_site_now_A": 1.67, "Ru_to_that_A": 2.07, "over_the_lowest_form_eV": {"r²SCAN": 0.0}}, {"form": "B", "Ru": {"height_A": 1.3, "neighbours_A": {"Cu": [2.51, 2.56, 2.58, 2.6, 2.61, 2.64, 2.66, 2.72, 2.87, 2.87, 2.93, 2.93, 3.09, 3.15]}, "next_atom_beyond_those_A": 3.33, "Voronoi_volume_A3": 13.9, "from_the_nearest_Cu_site_A": 0.5, "Bader_charge_e": -0.13, "moment_muB": 0.77}, "emptiest_Cu_site_before_it_was_emptied": {"height_A": 1.13, "neighbours_A": {"Cu": [2.27, 2.4, 2.44, 2.44, 2.45, 2.45, 2.47, 2.62, 2.62, 2.7]}, "next_atom_beyond_those_A": 3.44, "Voronoi_volume_A3": 11.8}, "nearest_atom_to_that_site_now_A": 1.68, "Ru_to_that_A": 2.08, "over_the_lowest_form_eV": {"r²SCAN": 0.02}}, {"form": "C", "Ru": {"height_A": 0.0, "neighbours_A": {"Cu": [2.61, 2.61, 2.62, 2.63, 2.63, 2.63, 2.64, 2.64, 2.65, 2.67, 2.68, 2.71]}, "next_atom_beyond_those_A": 3.5, "Voronoi_volume_A3": 13.4, "from_the_nearest_Cu_site_A": 0.02, "Bader_charge_e": -0.17, "moment_muB": 0.61}, "emptiest_Cu_site_before_it_was_emptied": {"height_A": 1.13, "neighbours_A": {"Cu": [2.27, 2.4, 2.44, 2.44, 2.45, 2.45, 2.47, 2.62, 2.62, 2.7]}, "next_atom_beyond_those_A": 3.44, "Voronoi_volume_A3": 11.8}, "nearest_atom_to_that_site_now_A": 1.65, "Ru_to_that_A": 4.5, "over_the_lowest_form_eV": {"r²SCAN": 0.07}}, {"form": "D", "Ru": {"height_A": 1.47, "neighbours_A": {"Cu": [2.52, 2.52, 2.55, 2.55, 2.56, 2.57, 2.69, 2.71, 2.73, 2.75, 2.96, 3.06]}, "next_atom_beyond_those_A": 3.46, "Voronoi_volume_A3": 13.7, "from_the_nearest_Cu_site_A": 0.2, "Bader_charge_e": -0.13, "moment_muB": 0.84}, "emptiest_Cu_site_before_it_was_emptied": {"height_A": 1.13, "neighbours_A": {"Cu": [2.27, 2.4, 2.44, 2.44, 2.45, 2.45, 2.47, 2.62, 2.62, 2.7]}, "next_atom_beyond_those_A": 3.44, "Voronoi_volume_A3": 11.8}, "nearest_atom_to_that_site_now_A": 1.53, "Ru_to_that_A": 2.44, "over_the_lowest_form_eV": {"r²SCAN": 0.09}}, {"form": "E", "Ru": {"height_A": 1.07, "neighbours_A": {"Cu": [2.32, 2.48, 2.49, 2.5, 2.51, 2.51, 2.55, 2.6, 2.64, 2.65]}, "next_atom_beyond_those_A": 3.41, "Voronoi_volume_A3": 12.5, "from_the_nearest_Cu_site_A": 0.07, "Bader_charge_e": -0.24, "moment_muB": 0.34}, "emptiest_Cu_site_before_it_was_emptied": {"height_A": 1.13, "neighbours_A": {"Cu": [2.27, 2.4, 2.44, 2.44, 2.45, 2.45, 2.47, 2.62, 2.62, 2.7]}, "next_atom_beyond_those_A": 3.44, "Voronoi_volume_A3": 11.8}, "nearest_atom_to_that_site_now_A": 1.65, "Ru_to_that_A": 4.34, "over_the_lowest_form_eV": {"r²SCAN": 0.45}}, {"form": "F", "Ru": {"height_A": 1.08, "neighbours_A": {"Cu": [2.32, 2.47, 2.49, 2.49, 2.49, 2.5, 2.58, 2.59, 2.63, 2.65]}, "next_atom_beyond_those_A": 3.44, "Voronoi_volume_A3": 12.4, "from_the_nearest_Cu_site_A": 0.07, "Bader_charge_e": -0.25, "moment_muB": 0.11}, "emptiest_Cu_site_before_it_was_emptied": {"height_A": 1.13, "neighbours_A": {"Cu": [2.27, 2.4, 2.44, 2.44, 2.45, 2.45, 2.47, 2.62, 2.62, 2.7]}, "next_atom_beyond_those_A": 3.44, "Voronoi_volume_A3": 11.8}, "nearest_atom_to_that_site_now_A": 1.68, "Ru_to_that_A": 4.42, "over_the_lowest_form_eV": {"r²SCAN": 0.47}}, {"form": "G", "Ru": {"height_A": 1.07, "neighbours_A": {"Cu": [2.32, 2.46, 2.48, 2.5, 2.51, 2.51, 2.59, 2.6, 2.6, 2.64]}, "next_atom_beyond_those_A": 3.41, "Voronoi_volume_A3": 12.4, "from_the_nearest_Cu_site_A": 0.08, "Bader_charge_e": -0.24, "moment_muB": 0.29}, "emptiest_Cu_site_before_it_was_emptied": {"height_A": 1.13, "neighbours_A": {"Cu": [2.27, 2.4, 2.44, 2.44, 2.45, 2.45, 2.47, 2.62, 2.62, 2.7]}, "next_atom_beyond_those_A": 3.44, "Voronoi_volume_A3": 11.8}, "nearest_atom_to_that_site_now_A": 1.69, "Ru_to_that_A": 4.33, "over_the_lowest_form_eV": {"r²SCAN": 0.49}}, {"form": "H", "Ru": {"height_A": 1.18, "neighbours_A": {"Cu": [2.39, 2.43, 2.47, 2.48, 2.53, 2.54, 2.63, 2.63, 2.73, 2.91]}, "next_atom_beyond_those_A": 3.1, "Voronoi_volume_A3": 13.0, "from_the_nearest_Cu_site_A": 0.9, "Bader_charge_e": -0.22, "moment_muB": 0.0}, "emptiest_Cu_site_before_it_was_emptied": {"height_A": 1.67, "neighbours_A": {"Cu": [2.45, 2.45, 2.47, 2.53, 2.53, 2.59, 2.6, 2.6, 2.6, 2.61, 2.61]}, "next_atom_beyond_those_A": 3.34, "Voronoi_volume_A3": 12.5}, "nearest_atom_to_that_site_now_A": 1.3, "Ru_to_that_A": 1.58, "host_atoms_well_off_their_sites": 3, "over_the_lowest_form_eV": {"r²SCAN": 0.56}}], "lowest_form_over_the_lowest_state_of_Ru_here_eV": {"r²SCAN": 0.41, "PBEsol": 0.39, "RPBE": 0.34}, "main_hops": [{"hop": 1, "between_forms": ["one that isn't listed", "one that isn't listed"], "atoms_that_move_A": [["Cu", 2.18], ["Cu", 2.06], ["Cu", 0.94]], "Cu_at_the_top": {"height_A": 1.19, "neighbours_A": {"Cu": [2.31, 2.33, 2.41, 2.43, 2.46, 2.49, 2.59, 2.61, 2.74]}, "next_atom_beyond_those_A": 2.94, "Voronoi_volume_A3": 12.1, "Bader_charge_e": -0.04, "moment_muB": -0.0}, "top_over_the_lowest_form_eV": {"r²SCAN": 0.6}}, {"hop": 2, "between_forms": ["B", "E"], "atoms_that_move_A": [["Cu", 2.27], ["Ru", 2.05]], "Ru_at_the_top": {"height_A": 1.15, "neighbours_A": {"Cu": [2.35, 2.43, 2.5, 2.56, 2.6, 2.6, 2.6, 2.7, 2.7, 2.86, 2.93]}, "next_atom_beyond_those_A": 3.13, "Voronoi_volume_A3": 13.0, "Bader_charge_e": -0.18, "moment_muB": 0.78}, "top_over_its_two_ends_eV": {"r²SCAN": [0.64, 0.21]}, "top_over_the_lowest_form_eV": {"r²SCAN": 0.66}}, {"hop": 3, "between_forms": ["G", "H"], "atoms_that_move_A": [["Cu", 1.17], ["Ru", 0.85]], "Ru_at_the_top": {"height_A": 1.1, "neighbours_A": {"Cu": [2.35, 2.45, 2.46, 2.57, 2.58, 2.59, 2.63, 2.72, 2.73, 2.82, 2.96]}, "next_atom_beyond_those_A": 3.1, "Voronoi_volume_A3": 12.9, "Bader_charge_e": -0.19, "moment_muB": 0.68}, "top_over_its_two_ends_eV": {"r²SCAN": [0.18, 0.11]}, "top_over_the_lowest_form_eV": {"r²SCAN": 0.67}}, {"hop": 4, "between_forms": ["D", "F"], "atoms_that_move_A": [["Ru", 2.48], ["Cu", 2.38], ["Cu", 0.85]], "Ru_at_the_top": {"height_A": 1.24, "neighbours_A": {"Cu": [2.39, 2.4, 2.41, 2.47, 2.48, 2.51, 2.56, 2.69, 2.74, 2.92, 2.99]}, "next_atom_beyond_those_A": 3.52, "Voronoi_volume_A3": 12.4, "Bader_charge_e": -0.26, "moment_muB": 0.55}, "top_over_its_two_ends_eV": {"r²SCAN": [0.73, 0.35]}, "top_over_the_lowest_form_eV": {"r²SCAN": 0.83}}], "lowest_route_along_[001]": {"hops_in_a_repeat": 8, "repeat_A": {"[001]": 3.58, "[1-20]": 0.0}, "highest_hop": 3, "migration_barrier_eV": {"r²SCAN": 0.67, "PBEsol": 0.68, "RPBE": 0.52}}, "lowest_route_along_[1-20]": {"hops_in_a_repeat": 8, "repeat_A": {"[001]": 1.79, "[1-20]": 4.0}, "highest_hop": 4, "migration_barrier_eV": {"r²SCAN": 0.83, "PBEsol": 0.86, "RPBE": 0.63}}}, {"defect": "Ru as an interstitial, or on a site beside an interstitial Cu atom", "searched": {"PET-MAD": {"starts": 146, "forms": 26, "paths": 243}, "r²SCAN": {"forms": 9, "paths": 6, "further_tops_looked_at": 5}}, "forms": [{"form": "A", "Ru": {"height_A": 0.0, "neighbours_A": {"Cu": [2.6, 2.62, 2.63, 2.64, 2.65, 2.69, 2.69, 2.71, 2.71, 2.71, 2.72, 2.78, 2.78]}, "next_atom_beyond_those_A": 3.54, "Voronoi_volume_A3": 13.8, "from_the_nearest_Cu_site_A": 0.07, "Bader_charge_e": -0.1, "moment_muB": 0.85}, "Cu_atom_farthest_off_a_site": {"height_A": 0.0, "neighbours_A": {"Cu": [2.27, 2.27, 2.33, 2.34, 2.35, 2.35, 2.36, 2.56, 2.85, 2.86], "Ru": [2.6]}, "next_atom_beyond_those_A": 3.6, "Voronoi_volume_A3": 10.4, "from_the_nearest_Cu_site_A": 2.0}, "Ru_to_that_A": 2.6, "host_atoms_well_off_their_sites": 1, "over_the_lowest_form_eV": {"r²SCAN": 0.0}}, {"form": "B", "Ru": {"height_A": 0.0, "neighbours_A": {"Cu": [2.6, 2.62, 2.63, 2.64, 2.64, 2.67, 2.68, 2.72, 2.72, 2.72, 2.72, 2.78, 2.79]}, "next_atom_beyond_those_A": 3.55, "Voronoi_volume_A3": 13.8, "from_the_nearest_Cu_site_A": 0.07, "Bader_charge_e": -0.1, "moment_muB": 0.85}, "Cu_atom_farthest_off_a_site": {"height_A": 0.0, "neighbours_A": {"Cu": [2.27, 2.27, 2.33, 2.34, 2.35, 2.35, 2.36, 2.57, 2.85, 2.86], "Ru": [2.6]}, "next_atom_beyond_those_A": 3.61, "Voronoi_volume_A3": 10.4, "from_the_nearest_Cu_site_A": 1.99}, "Ru_to_that_A": 2.6, "host_atoms_well_off_their_sites": 1, "over_the_lowest_form_eV": {"r²SCAN": 0.01}}, {"form": "C", "Ru": {"height_A": 1.13, "neighbours_A": {"Cu": [2.39, 2.43, 2.45, 2.46, 2.5, 2.51, 2.54, 2.6, 2.68, 2.68, 2.84]}, "next_atom_beyond_those_A": 3.41, "Voronoi_volume_A3": 12.3, "from_the_nearest_Cu_site_A": 0.17, "Bader_charge_e": -0.25, "moment_muB": 0.0}, "Cu_atom_farthest_off_a_site": {"height_A": 0.04, "neighbours_A": {"Cu": [2.24, 2.26, 2.34, 2.35, 2.38, 2.43, 2.49, 2.56], "Ru": [2.43]}, "next_atom_beyond_those_A": 2.94, "Voronoi_volume_A3": 10.6, "from_the_nearest_Cu_site_A": 1.88}, "Ru_to_that_A": 2.43, "host_atoms_well_off_their_sites": 1, "over_the_lowest_form_eV": {"r²SCAN": 0.54}}, {"form": "D", "Ru": {"height_A": 0.01, "neighbours_A": {"Cu": [2.32, 2.32, 2.48, 2.48, 2.48, 2.49, 2.49, 2.5, 2.67, 2.85, 2.88]}, "next_atom_beyond_those_A": 3.23, "Voronoi_volume_A3": 11.6, "from_the_nearest_Cu_site_A": 1.75, "Bader_charge_e": -0.28, "moment_muB": 0.0}, "over_the_lowest_form_eV": {"r²SCAN": 0.95}}], "lowest_form_over_the_lowest_state_of_Ru_here_eV": {"r²SCAN": 0.19, "PBEsol": 0.19, "RPBE": 0.18}, "main_hops": [{"hop": 1, "between_forms": ["one that isn't listed", "one that isn't listed"], "atoms_that_move_A": [["Ru", 2.5], ["Cu", 2.3], ["Cu", 2.12]], "Ru_at_the_top": {"height_A": 1.51, "neighbours_A": {"Cu": [2.39, 2.41, 2.44, 2.6, 2.61, 2.62, 2.64, 2.79, 2.88]}, "next_atom_beyond_those_A": 3.0, "Voronoi_volume_A3": 13.7, "Bader_charge_e": -0.12, "moment_muB": 0.9}, "top_over_the_lowest_form_eV": {"r²SCAN": 1.12}}, {"hop": 2, "between_forms": ["one that isn't listed", "C"], "atoms_that_move_A": [["Ru", 2.51], ["Cu", 2.28], ["Cu", 2.13]], "Ru_at_the_top": {"height_A": 1.54, "neighbours_A": {"Cu": [2.37, 2.41, 2.42, 2.61, 2.61, 2.63, 2.66, 2.82, 2.91, 2.92, 2.96]}, "next_atom_beyond_those_A": 3.19, "Voronoi_volume_A3": 13.7, "Bader_charge_e": -0.13, "moment_muB": 0.73}, "top_over_the_lowest_form_eV": {"r²SCAN": 1.17}}, {"hop": 3, "between_forms": ["one that isn't listed", "D"], "atoms_that_move_A": [["Ru", 2.28], ["Cu", 2.22]], "Ru_at_the_top": {"height_A": 0.2, "neighbours_A": {"Cu": [2.33, 2.4, 2.41, 2.44, 2.48, 2.49, 2.55, 2.59, 2.59, 2.74]}, "next_atom_beyond_those_A": 3.22, "Voronoi_volume_A3": 11.8, "Bader_charge_e": -0.27, "moment_muB": 0.22}, "top_over_the_lowest_form_eV": {"r²SCAN": 1.22}}, {"hop": 4, "between_forms": ["C", "D"], "atoms_that_move_A": [["Ru", 2.27], ["Cu", 2.23]], "Ru_at_the_top": {"height_A": 0.22, "neighbours_A": {"Cu": [2.33, 2.4, 2.42, 2.44, 2.48, 2.49, 2.55, 2.58, 2.6, 2.77]}, "next_atom_beyond_those_A": 3.23, "Voronoi_volume_A3": 11.9, "Bader_charge_e": -0.26, "moment_muB": 0.24}, "top_over_its_two_ends_eV": {"r²SCAN": [0.68, 0.27]}, "top_over_the_lowest_form_eV": {"r²SCAN": 1.22}}, {"hop": 5, "between_forms": ["A", "D"], "atoms_that_move_A": [["Ru", 2.68], ["Cu", 2.62]], "Ru_at_the_top": {"height_A": 0.0, "neighbours_A": {"Cu": [2.36, 2.37, 2.37, 2.46, 2.46, 2.54, 2.54, 2.62, 2.63]}, "next_atom_beyond_those_A": 3.04, "Voronoi_volume_A3": 12.2, "Bader_charge_e": -0.24, "moment_muB": 0.18}, "top_over_its_two_ends_eV": {"r²SCAN": [1.53, 0.58]}, "top_over_the_lowest_form_eV": {"r²SCAN": 1.53}}], "lowest_route_along_[001]": {"hops_in_a_repeat": 4, "repeat_A": {"[001]": 3.58, "[1-20]": 0.0}, "highest_hop": 4, "migration_barrier_eV": {"r²SCAN": 1.22, "PBEsol": 1.24, "RPBE": 0.93}}, "lowest_route_along_[1-20]": {"hops_in_a_repeat": 4, "repeat_A": {"[001]": 1.79, "[1-20]": 4.0}, "highest_hop": 5, "migration_barrier_eV": {"r²SCAN": 1.53, "PBEsol": 1.57, "RPBE": 1.21}}}], "result": {"in the perfect crystal": {"carried_in_r²SCAN_by": "Ru in place of Cu, with one Cu vacancy", "activation_energy_eV": {"r²SCAN": 2.39, "PBEsol": 2.56, "RPBE": 2.2}}, "along [001]": {"carried_in_r²SCAN_by": "Ru in place of Cu, with one Cu vacancy", "activation_energy_eV": {"r²SCAN": 1.08, "PBEsol": 1.07, "RPBE": 0.86}}, "along [1-20]": {"carried_in_r²SCAN_by": "Ru in place of Cu, with one Cu vacancy", "activation_energy_eV": {"r²SCAN": 1.23, "PBEsol": 1.25, "RPBE": 0.96}}, "segregation_energy_eV_negative_if_bound": {"r²SCAN": -0.08, "PBEsol": -0.07, "RPBE": 0.03}, "easiest_top_over_the_lowest_state_in_the_perfect_crystal_eV": {"r²SCAN": 1.0, "PBEsol": 1.0, "RPBE": 0.89}, "easiest_direction_less_the_perfect_crystal_eV": {"r²SCAN": -1.32, "PBEsol": -1.49, "RPBE": -1.34}, "agreement": "The methods agree on the sign. In r²SCAN, PBEsol and RPBE the activation energy is lower along the boundary. They span 0.17 eV, or 11% of the largest.", "with_the_segregation_energy_counted": {"about": "That difference plus the segregation energy is the change in the activation energy of the flux of Ru, while it's dilute and in equilibrium with the perfect crystal. A strongly bound one soon fills its sites, and then gains less.", "easiest_direction_less_the_perfect_crystal_eV": {"r²SCAN": -1.4, "PBEsol": -1.56, "RPBE": -1.31}, "agreement": "The methods agree on the sign. In r²SCAN, PBEsol and RPBE that flux has a lower activation energy along the boundary. They span 0.25 eV, or 16% of the largest."}, "log10_rates": {"about": "The common logarithm of (kT/h) exp(−E/kT), per second, with that activation energy as E. The prefactor is assumed, and entropies and correlation are left out, so it may be off by a few powers of ten.", "at_100_C": {"easiest direction": {"r²SCAN": -1.7, "PBEsol": -1.6, "RPBE": 1.3, "spread": 3.0}, "perfect crystal": {"r²SCAN": -19.4, "PBEsol": -21.7, "RPBE": -16.8, "spread": 4.9}}, "at_400_C": {"easiest direction": {"r²SCAN": 5.1, "PBEsol": 5.1, "RPBE": 6.7, "spread": 1.6}, "perfect crystal": {"r²SCAN": -4.7, "PBEsol": -6.0, "RPBE": -3.3, "spread": 2.7}}}}, "structures": {"of": "Ru in place of Cu, with one Cu vacancy, at the boundary, relaxed in r²SCAN", "cell_A": [[10.727, 0.0, 0.0], [3.5757, 7.9954, 0.0], [0.0, 0.0, 24.6857]], "boundary_at_z_A": 12.34, "symbols": "Cu Cu Cu Cu Cu Cu Cu Cu Cu Cu Cu Cu Cu Cu Cu Cu Cu Cu Cu Cu Cu Cu Cu Cu Cu Cu Cu Cu Cu Cu Cu Cu Cu Cu Cu Cu Cu Cu Cu Cu Cu Cu Cu Cu Cu Cu Cu Cu Cu Cu Cu Cu Cu Cu Cu Cu Cu Cu Cu Cu Cu Cu Cu Cu Cu Cu Cu Cu Cu Cu Cu Cu Cu Cu Cu Cu Cu Cu Cu Cu Cu Cu Cu Cu Cu Cu Cu Cu Cu Cu Cu Cu Cu Cu Cu Cu Cu Cu Cu Cu Cu Cu Cu Cu Cu Cu Cu Cu Cu Cu Cu Cu Cu Cu Cu Cu Cu Cu Cu Cu Cu Cu Cu Cu Cu Cu Cu Cu Cu Cu Cu Cu Cu Cu Cu Cu Cu Cu Cu Cu Cu Cu Cu Cu Cu Cu Cu Cu Cu Cu Cu Cu Cu Cu Cu Cu Cu Cu Cu Cu Cu Cu Cu Cu Cu Cu Cu Cu Cu Cu Cu Cu Cu Cu Cu Cu Cu Cu Ru", "lowest_form_A": [[-0.89, 3.9, 0.0], [0.89, 2.36, 1.13], [2.68, 0.77, 1.67], [2.68, 0.77, 23.01], [0.89, 2.36, 23.55], [2.68, 3.9, 0.0], [4.47, 2.36, 1.13], [6.26, 0.77, 1.67], [6.26, 0.77, 23.01], [4.47, 2.36, 23.55], [0.89, 7.9, 0.0], [2.68, 6.36, 1.13], [4.47, 4.77, 1.67], [4.47, 4.77, 23.01], [2.68, 6.36, 23.55], [6.26, 3.9, 0.0], [8.04, 2.36, 1.13], [9.83, 0.77, 1.67], [9.83, 0.77, 23.01], [8.04, 2.36, 23.55], [4.47, 7.9, 0.0], [6.26, 6.36, 1.13], [8.04, 4.77, 1.67], [8.04, 4.77, 23.01], [6.26, 6.36, 23.55], [8.04, 7.9, 0.0], [9.83, 6.36, 1.13], [11.62, 4.77, 1.67], [11.62, 4.77, 23.01], [9.83, 6.36, 23.55], [-0.9, 3.19, 2.57], [0.89, 1.55, 3.41], [0.89, 3.96, 4.17], [-0.9, 2.35, 4.99], [0.88, 0.75, 5.8], [0.87, 3.14, 6.59], [2.68, 1.54, 7.38], [0.88, -0.07, 8.19], [0.86, 2.33, 8.95], [2.7, 0.7, 9.75], [0.95, 1.52, 11.17], [2.68, 0.07, 12.33], [0.87, 1.72, 13.42], [-0.95, 3.29, 13.9], [2.66, 0.86, 14.87], [0.86, 2.48, 15.7], [0.85, 0.08, 16.46], [2.67, 1.65, 17.27], [0.88, 3.24, 18.09], [0.88, 0.84, 18.87], [-0.91, 2.43, 19.68], [0.89, 4.01, 20.51], [0.89, 1.59, 21.27], [-0.9, 3.22, 22.11], [2.68, 3.2, 2.57], [4.47, 1.55, 3.41], [4.47, 3.96, 4.18], [2.68, 2.36, 4.99], [4.48, 0.75, 5.8], [4.49, 3.14, 6.58], [6.28, 1.53, 7.41], [4.5, -0.06, 8.2], [4.5, 2.35, 8.94], [2.69, 3.14, 10.66], [4.47, 1.56, 11.18], [6.19, 0.07, 12.31], [4.46, 1.69, 13.44], [2.68, 3.28, 14.02], [6.32, 0.86, 14.77], [4.49, 2.47, 15.7], [4.48, 0.07, 16.45], [6.28, 1.65, 17.24], [4.47, 3.24, 18.09], [4.47, 0.84, 18.87], [2.68, 2.43, 19.69], [4.47, 4.01, 20.51], [4.47, 1.59, 21.27], [2.68, 3.22, 22.11], [0.89, 7.19, 2.57], [2.68, 5.54, 3.41], [2.68, 7.96, 4.16], [0.89, 6.34, 4.98], [2.68, 4.74, 5.8], [2.67, 7.13, 6.57], [4.48, 5.52, 7.4], [2.67, 3.92, 8.2], [2.66, 6.33, 8.94], [4.48, 4.67, 9.79], [0.89, 7.2, 10.77], [2.68, 5.55, 11.18], [4.44, 4.07, 12.33], [2.68, 5.69, 13.44], [0.92, 7.34, 13.9], [4.46, 4.84, 14.89], [2.66, 6.49, 15.71], [2.67, 4.05, 16.48], [4.46, 5.65, 17.29], [2.67, 7.24, 18.1], [2.68, 4.83, 18.88], [0.89, 6.42, 19.7], [2.68, 8.02, 20.52], [2.68, 5.59, 21.27], [0.89, 7.22, 22.12], [6.26, 3.2, 2.57], [8.04, 1.55, 3.41], [8.05, 3.96, 4.18], [6.27, 2.36, 4.99], [8.04, 0.74, 5.79], [8.05, 3.13, 6.61], [9.8, 1.52, 7.41], [8.04, -0.08, 8.22], [8.04, 2.3, 9.08], [9.79, 0.69, 9.83], [6.49, 2.98, 11.0], [6.3, 0.72, 9.84], [9.89, 0.1, 12.29], [8.04, 1.76, 12.88], [6.28, 3.28, 13.92], [9.76, 0.89, 14.78], [8.03, 2.47, 15.57], [8.04, 0.07, 16.45], [9.8, 1.66, 17.25], [8.04, 3.24, 18.06], [8.04, 0.84, 18.88], [6.26, 2.43, 19.68], [8.04, 4.02, 20.5], [8.04, 1.59, 21.27], [6.26, 3.22, 22.11], [4.47, 7.19, 2.57], [6.26, 5.55, 3.42], [6.26, 7.96, 4.17], [4.47, 6.35, 4.99], [6.27, 4.74, 5.81], [6.26, 7.15, 6.57], [8.06, 5.53, 7.4], [6.29, 3.91, 8.25], [6.27, 6.34, 8.94], [8.05, 4.68, 9.83], [4.47, 7.12, 10.64], [6.23, 5.52, 11.2], [8.01, 4.36, 12.44], [6.19, 5.74, 13.47], [4.43, 7.31, 14.04], [8.03, 4.89, 14.9], [6.24, 6.5, 15.74], [6.26, 4.05, 16.45], [8.04, 5.66, 17.29], [6.25, 7.26, 18.1], [6.26, 4.84, 18.87], [4.47, 6.43, 19.7], [6.25, 8.02, 20.51], [6.26, 5.59, 21.27], [4.47, 7.22, 22.12], [8.04, 7.19, 2.57], [9.83, 5.55, 3.41], [9.84, 7.96, 4.17], [8.05, 6.36, 4.98], [9.82, 4.73, 5.81], [9.84, 7.14, 6.57], [11.6, 5.51, 7.4], [9.8, 3.9, 8.27], [9.84, 6.35, 8.96], [11.58, 4.65, 9.81], [8.04, 7.12, 10.68], [9.86, 5.54, 11.21], [11.65, 4.08, 12.34], [9.86, 5.74, 13.47], [8.03, 7.28, 14.02], [11.61, 4.84, 14.88], [9.85, 6.5, 15.72], [9.81, 4.05, 16.44], [11.61, 5.64, 17.28], [9.84, 7.25, 18.1], [9.82, 4.83, 18.87], [8.04, 6.44, 19.7], [9.83, 8.02, 20.52], [9.83, 5.59, 21.27], [8.04, 7.22, 22.12], [-1.1, 2.96, 11.04]], "top_of_the_easiest_route_A": [[-0.89, 3.9, 0.0], [0.89, 2.36, 1.13], [2.68, 0.77, 1.67], [2.68, 0.77, 23.01], [0.89, 2.36, 23.55], [2.68, 3.9, 0.0], [4.47, 2.36, 1.13], [6.26, 0.77, 1.67], [6.26, 0.77, 23.01], [4.47, 2.36, 23.55], [0.89, 7.9, 0.0], [2.68, 6.36, 1.13], [4.47, 4.77, 1.67], [4.47, 4.77, 23.01], [2.68, 6.36, 23.55], [6.26, 3.9, 0.0], [8.04, 2.36, 1.13], [9.83, 0.77, 1.67], [9.83, 0.77, 23.01], [8.04, 2.36, 23.55], [4.47, 7.9, 0.0], [6.26, 6.36, 1.13], [8.04, 4.77, 1.67], [8.04, 4.77, 23.01], [6.26, 6.36, 23.55], [8.04, 7.9, 0.0], [9.83, 6.36, 1.13], [11.62, 4.77, 1.67], [11.62, 4.77, 23.01], [9.83, 6.36, 23.55], [-0.9, 3.2, 2.56], [0.88, 1.55, 3.41], [0.89, 3.96, 4.15], [-0.91, 2.36, 4.97], [0.86, 0.74, 5.79], [0.88, 3.16, 6.54], [2.65, 1.54, 7.35], [0.84, -0.12, 8.2], [0.85, 2.36, 8.85], [2.6, 0.65, 9.7], [-1.0, 3.12, 10.73], [2.68, 0.11, 12.37], [0.89, 1.7, 13.55], [-0.91, 3.29, 14.05], [2.72, 0.87, 14.87], [0.92, 2.5, 15.76], [0.89, 0.06, 16.45], [2.7, 1.64, 17.28], [0.92, 3.24, 18.12], [0.9, 0.83, 18.88], [-0.89, 2.43, 19.7], [0.9, 4.01, 20.52], [0.9, 1.59, 21.27], [-0.89, 3.22, 22.12], [2.68, 3.19, 2.56], [4.47, 1.55, 3.41], [4.46, 3.96, 4.16], [2.67, 2.35, 4.96], [4.46, 0.75, 5.78], [4.45, 3.14, 6.56], [6.28, 1.51, 7.39], [4.44, -0.06, 8.16], [4.46, 2.35, 8.89], [6.14, 0.76, 9.81], [2.68, 4.14, 11.03], [3.97, 2.0, 11.17], [6.24, 0.04, 12.32], [4.58, 1.66, 13.37], [2.72, 3.29, 13.71], [6.3, 0.81, 14.87], [4.48, 2.47, 15.67], [4.49, 0.05, 16.48], [6.27, 1.64, 17.28], [4.47, 3.23, 18.1], [4.48, 0.82, 18.89], [2.69, 2.42, 19.7], [4.47, 4.01, 20.52], [4.48, 1.58, 21.27], [2.69, 3.22, 22.12], [0.89, 7.19, 2.57], [2.68, 5.54, 3.41], [2.67, 7.95, 4.18], [0.9, 6.34, 4.99], [2.66, 4.73, 5.81], [2.65, 7.11, 6.64], [4.43, 5.51, 7.41], [2.66, 3.94, 8.28], [2.68, 6.26, 9.19], [4.59, 4.7, 9.79], [1.21, 6.8, 11.18], [4.41, 7.09, 10.89], [4.7, 4.14, 12.37], [2.75, 5.75, 13.0], [0.97, 7.26, 13.87], [4.42, 4.85, 14.8], [2.69, 6.45, 15.59], [2.71, 4.04, 16.44], [4.45, 5.64, 17.26], [2.69, 7.23, 18.07], [2.7, 4.82, 18.88], [0.91, 6.42, 19.69], [2.69, 8.01, 20.5], [2.69, 5.58, 21.27], [0.9, 7.21, 22.11], [6.26, 3.2, 2.57], [8.04, 1.55, 3.41], [8.04, 3.97, 4.16], [6.26, 2.35, 4.98], [8.05, 0.73, 5.82], [8.04, 3.14, 6.56], [9.8, 1.52, 7.39], [8.09, -0.09, 8.37], [8.04, 2.33, 8.96], [9.99, 0.74, 9.87], [6.3, 3.08, 10.73], [8.03, 1.31, 11.13], [9.97, 0.37, 12.36], [8.03, 1.72, 13.39], [6.29, 3.28, 14.08], [9.81, 0.86, 14.9], [8.05, 2.47, 15.73], [8.07, 0.03, 16.46], [9.84, 1.65, 17.3], [8.05, 3.25, 18.1], [8.06, 0.83, 18.88], [6.26, 2.42, 19.7], [8.05, 4.02, 20.51], [8.05, 1.59, 21.27], [6.26, 3.22, 22.12], [4.46, 7.19, 2.57], [6.24, 5.55, 3.41], [6.24, 7.96, 4.16], [4.44, 6.35, 5.0], [6.24, 4.75, 5.78], [6.23, 7.14, 6.56], [8.03, 5.54, 7.35], [6.27, 3.91, 8.16], [6.26, 6.34, 8.91], [8.02, 4.72, 9.75], [6.34, 5.61, 11.2], [8.03, 4.11, 12.38], [6.3, 5.72, 13.48], [4.46, 7.27, 13.98], [8.06, 4.85, 14.93], [6.25, 6.48, 15.74], [6.24, 4.06, 16.48], [8.05, 5.65, 17.3], [6.25, 7.24, 18.11], [6.25, 4.83, 18.88], [4.47, 6.42, 19.69], [6.26, 8.01, 20.52], [6.26, 5.59, 21.27], [4.47, 7.22, 22.12], [8.04, 7.19, 2.57], [9.83, 5.55, 3.41], [9.84, 7.96, 4.17], [8.04, 6.36, 4.97], [9.83, 4.76, 5.78], [9.85, 7.14, 6.58], [11.62, 5.54, 7.44], [9.79, 3.94, 8.16], [9.79, 6.39, 8.95], [11.46, 4.69, 9.8], [7.98, 7.31, 10.68], [9.7, 5.65, 11.2], [11.41, 4.24, 12.38], [9.81, 5.73, 13.49], [8.05, 7.29, 14.05], [11.71, 4.84, 14.8], [9.88, 6.46, 15.74], [9.86, 4.06, 16.48], [11.67, 5.63, 17.26], [9.86, 7.23, 18.11], [9.85, 4.83, 18.88], [8.05, 6.42, 19.7], [9.84, 8.01, 20.51], [9.84, 5.59, 21.27], [8.05, 7.21, 22.12], [1.25, 2.0, 11.25]]}, "run_times": ["search for forms and paths on the learned potential PET-MAD, 18 runs (107 to 181 atoms): 2 to 2,925 s each on 8 vCPUs (AMD EPYC, Intel Xeon).", "search for forms and paths on the learned potential PET-MAD, 2 runs (179 to 181 atoms): 1,713 to 2,765 s each on 16 vCPUs (AMD EPYC, Intel Xeon).", "force constants on the learned potential PET-MAD, from which DFT's optimiser starts, 34 runs (179 to 181 atoms): 58 to 173 s each on 8 vCPUs (AMD EPYC, Intel Xeon).", "r²SCAN relaxations of forms, paths and saddles in the DFT code, 29 runs (179 to 181 atoms): 23 to 183 s each on one H100.", "r²SCAN single point, with a search for lower electronic states, in the DFT code, 29 runs (107 to 181 atoms): 31 to 174 s each on one H100.", "PBEsol stresses of the perfect crystal, for its lattice, in the DFT code (1 atoms): 4 s on 16 vCPUs (AMD EPYC).", "PBEsol single point, with a search for lower electronic states, in the DFT code, 15 runs (107 to 181 atoms): 20 to 40 s each on one H100.", "RPBE stresses of the perfect crystal, for its lattice, in the DFT code (1 atoms): 5 s on 16 vCPUs (AMD EPYC).", "RPBE single point, with a search for lower electronic states, in the DFT code, 15 runs (107 to 181 atoms): 22 to 48 s each on one H100.", "r²SCAN relaxations of forms, paths and saddles in the DFT code, 8 runs (179 to 181 atoms): 827 to 4,491 s each on 16 vCPUs (AMD EPYC, AMD EPYC 9755, Intel Xeon).", "r²SCAN single point, with a search for lower electronic states, in the DFT code, 2 runs (108 to 180 atoms): 371 to 819 s each on 16 vCPUs (AMD EPYC).", "PBEsol single point, with a search for lower electronic states, in the DFT code (180 atoms): 609 s on 16 vCPUs (AMD EPYC).", "RPBE single point, with a search for lower electronic states, in the DFT code (180 atoms): 500 s on 16 vCPUs (AMD EPYC).", "r²SCAN relaxations of forms, paths and saddles in the DFT code, 7 runs (107 to 108 atoms): 572 to 1,474 s each on 8 vCPUs (AMD EPYC 9755).", "PBEsol single point, with a search for lower electronic states, in the DFT code (108 atoms): 311 s on 8 vCPUs (AMD EPYC).", "RPBE single point, with a search for lower electronic states, in the DFT code (108 atoms): 339 s on 8 vCPUs (AMD EPYC)."]}